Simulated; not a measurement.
{"reaction": "MoBr4 + SiH2I2 → MoBr3I + SiH2BrI", "what": "Exchange of ligands in the gas: Br on Mo changes places with I on the Si of SiH2I2.", "about": "One reaction of two uncharged molecules in the gas. The first is a precursor for atomic layer or chemical vapour deposition, a fragment of one or the product of its earlier exchanges, and the other a co-reactant, etchant, by-product or radical that it may meet. Such reactions run where doses overlap, and are only analogues of those on a surface. The reaction was listed by rule, so the same pair may react faster in another way, and its molecules may never have been made. Each is taken as a monomer, though some, such as BH3 and many of Al's, dimerise. Formulas show which atoms are joined, and no multiple bonds.", "method": {"program": "PySCF 2.15.1, in Gaussian basis sets with density fitting. Elements beyond Kr have scalar-relativistic core potentials, and lighter ones no relativity.", "search": "The learned potential OrbMol-v2 searched each molecule's shapes, conformers and spins. It sought the path from random guesses with the bonds half made, and by drawing the free molecules together, and followed each saddle down on both sides. Isomers of one complex are taken to interconvert freely.", "structures": "The lowest few forms of each molecule and the lowest path's saddles were relaxed in ωB97X-D3(BJ), in def2-TZVP with def2-SVP on C and H. So were that path's intermediates, and the reactants' complex and the deepest one where the potential binds them by over 34 kJ/mol, in one whole spin. That functional also gave the harmonic vibrations (by finite differences), the dipoles, the Mayer bond orders and the Hirshfeld charges, whose free atoms are spherical, spin-restricted Hartree–Fock ones.", "energies": "Single points on those structures in def2-TZVPD, with no counterpoise correction. ωB97M-V is the main method, and each molecule has the spin that is lowest in it. Open shells are unrestricted, and so is a singlet saddle, pair's complex or molecule with a partly filled d shell, where ωB97X-D3(BJ) finds that lower. Those states were tested for stability only in that functional, from which the others start. The d⁰ molecules of Cr, Ru and Os were tested too, unless a doubt says otherwise, but are taken as open shells only where all four functionals prefer that by 8 kJ/mol or more, since exact exchange favours it. Other singlet molecules are restricted and untested. r²SCAN has no exact exchange, and usually puts barriers too low. Spin–orbit coupling is left out, but for the levels of free O, OH and halogen atoms, which are from separate first-order PBE0 runs in our DFT code.", "CCSD(T)": "On restricted Hartree–Fock orbitals with a frozen core, in def2-TZVPP, plus MP2's change on going to def2-QZVPP. It isn't extrapolated to a complete basis. Transition metals' outer s and p shells, and the d shells of Ga to Br and In to I, are correlated in these valence bases with no counterpoise correction, which overbinds their saddles and complexes (by up to 26 kJ/mol, or 39%, in a few tests in MP2).", "thermal_terms": "Ideal gases at 1 bar, of rigid rotors with unscaled harmonic vibrations, each in one conformer. The entropy of modes under about 100 cm⁻¹ is damped by Grimme's formula. All the methods share these terms.", "rates": "Transition-state theory from the free reactants over each saddle, with Eckart's tunnelling. That is in series with their meeting, as hard spheres 5 Å across, and with the products' parting, by detailed balance with such a meeting (or for a single product, with its falling apart at kT/h). They're forward rates, in the limit of high pressure, with any complex in a steady state. An error of 10 kJ/mol changes one eightfold at 300 °C. The shared entropies' error can be tenfold too, and isn't in the spread."}, "known_errors": ["Against measurements on small molecules, ωB97M-V missed three of our five marks. Its reaction enthalpies are off by 7 kJ/mol on average (8%) in 27 cases with no transition metal, which passed, and by 20 (24%) in 14 with one, which missed. Its 16 rates of abstraction are off threefold on average, which passed. Its 12 other rates are off twentyfold, and their changes between like cases by 106%, which missed. The worst are its only two of transition metals: Ti(NMe2)4 with NH3 is ten million times too slow, for no known reason, and Fe(CO)4 with H2, which changes spin, 20,000 times too fast. Its 20 activation energies are off by 7 kJ/mol (42%), which missed. In that order CCSD(T), which lacks that Ti case, is off by 6%, 16%, elevenfold, eightfold and 21%. Four more cases have no calculated rate. Nearly all the rates are of silanes and germanes, and none is of Mo, W, Ru, Rh or Ir, nor of an exchange between centres, a silylation, an addition to an oxo or a transfer of O.", "In 47 random cases with a rate, most of them small, a separate search from other random starts gave one over ten times higher in 1 (2%), by 300,000 times, and over ten times lower in 2.", "DFT refines only the potential's lowest saddle for a stage, unless that fails. "], "molecules": {"MoBr4": {"spin": "triplet", "other_spins_over_it_kJ_mol": {"singlet, as one determinant that mixes spins (⟨S²⟩ is 1.00 in ωB97M-V), so the pure spin's gap can be twice this": {"ωB97M-V": 33.7, "PW6B95-D3(BJ)": 31.6, "PBE0-D3(BJ)": 34.6, "r²SCAN-D4": 41.5}}, "reacting_bonds": ["Mo–Br 2.36 Å, order 1.17"], "charges_e": ["Mo +0.49"], "dipole_D": 0.0, "symmetry_number": 12}, "SiH2I2": {"spin": "singlet", "reacting_bonds": ["Si–I 2.41 Å, order 1.18"], "charges_e": ["Si +0.24"], "dipole_D": 0.84, "symmetry_number": 2}, "MoBr3I": {"spin": "triplet", "other_spins_over_it_kJ_mol": {"singlet, as one determinant that mixes spins (⟨S²⟩ is 1.00 in ωB97M-V), so the pure spin's gap can be twice this": {"ωB97M-V": 33.6, "PW6B95-D3(BJ)": 31.3, "PBE0-D3(BJ)": 34.2, "r²SCAN-D4": 40.9}}, "reacting_bonds": ["Mo–I 2.54 Å, order 1.28"], "charges_e": ["Mo +0.45"], "dipole_D": 0.32, "symmetry_number": 3}, "SiH2BrI": {"spin": "singlet", "reacting_bonds": ["Si–Br 2.20 Å, order 1.17"], "charges_e": ["Si +0.27"], "dipole_D": 1.02, "symmetry_number": 1}}, "reaction_enthalpy_at_298_K_kJ_mol": {"ωB97M-V": -9.1, "PW6B95-D3(BJ)": -11.1, "PBE0-D3(BJ)": -9.4, "r²SCAN-D4": -9.9, "CCSD(T)": -14.1, "range": "5.0 kJ/mol, 47% of their mean size", "signs": "agree"}, "of_which_zero_point_kJ_mol": 0.5, "reaction_entropy_at_298_K_J_mol_K": 15.5, "ωB97M-V_reaction_free_energy_at_1_bar_kJ_mol": {"100 °C": -14.8, "200 °C": -16.4, "300 °C": -17.9, "400 °C": -19.5}, "paths": [{"whole_spin": "triplet", "tries": 216, "path": "The lowest found. A lower one may exist.", "stages": [{"saddle_between": "the reactants' complex and the products' complex, by descents in DFT", "imaginary_mode_cm-1": "92i", "enthalpy_over_the_free_reactants_at_298_K_kJ_mol": {"ωB97M-V": 68.5, "PW6B95-D3(BJ)": 53.3, "PBE0-D3(BJ)": 52.0, "r²SCAN-D4": 66.7, "range": "16.5 kJ/mol, 27% of their mean size", "signs": "agree"}, "of_which_zero_point_kJ_mol": 2.9, "entropy_at_298_K_J_mol_K": -177.6, "parting": ["Mo–Br 2.63 Å, order 0.59", "Si–I 2.69 Å, order 0.65"], "forming": ["Mo–I 2.62 Å, order 0.93", "Si–Br 2.46 Å, order 0.71"], "charge_on_the_first_reactants_atoms_e": -0.09, "spin_on_them": 1.97, "structure_Å": "Mo 0.00 0.00 0.00; Br 1.96 -1.21 0.51; Br -0.43 -1.62 -2.02; Br -0.07 1.38 1.98; Br 0.17 1.75 -1.59; I -2.27 -1.12 0.70; Si -2.04 -3.19 -1.02; H -2.19 -3.68 -2.40; H -1.07 -3.94 -0.20; I -4.30 -3.85 -0.27"}], "lowest_complexes_found": [{"what": "the reactants' complex", "enthalpy_over_the_free_reactants_at_298_K_kJ_mol": {"ωB97M-V": -15.9, "PW6B95-D3(BJ)": -22.0, "PBE0-D3(BJ)": -19.5, "r²SCAN-D4": -3.7, "range": "18.3 kJ/mol, 120% of their mean size", "signs": "agree"}, "entropy_at_298_K_J_mol_K": -159.7, "parting": ["Mo–Br 2.39 Å, order 1.07", "Si–I 2.45 Å, order 1.02"], "forming": ["Mo–I 2.88 Å, order 0.49", "Si–Br 3.48 Å, order 0.04"], "charge_on_the_first_reactants_atoms_e": -0.16, "spin_on_them": 1.97}, {"what": "the products' complex", "enthalpy_over_the_free_reactants_at_298_K_kJ_mol": {"ωB97M-V": -21.6, "PW6B95-D3(BJ)": -28.6, "PBE0-D3(BJ)": -23.3, "r²SCAN-D4": -9.5, "range": "19.1 kJ/mol, 92% of their mean size", "signs": "agree"}, "entropy_at_298_K_J_mol_K": -158.7, "parting": ["Mo–Br 2.79 Å, order 0.38", "Si–I 3.84 Å, order 0.00"], "forming": ["Mo–I 2.56 Å, order 1.22", "Si–Br 2.25 Å, order 0.99"], "charge_on_the_first_reactants_atoms_e": -0.05, "spin_on_them": 1.93}]}], "rates": {"°C": [100, 200, 300, 400], "log10_rate_constant_cm3_per_molecule_and_s": {"ωB97M-V": [-25.3, -23.2, -21.7, -20.7], "PW6B95-D3(BJ)": [-23.2, -21.5, -20.3, -19.5], "PBE0-D3(BJ)": [-23.0, -21.3, -20.2, -19.4], "r²SCAN-D4": [-25.1, -23.0, -21.6, -20.5], "range": [2.3, 1.9, 1.5, 1.3]}, "ωB97M-V_log10_chance_per_collision": [-15.6, -13.4, -12.0, -11.0], "ωB97M-V_limited_at_300_°C_by": "a saddle", "ωB97M-V_tunnelling_factor_at_the_highest_saddle": [1.0, 1.0, 1.0, 1.0]}, "run_times": ["search over shapes, conformers and spins, with the learned potential OrbMol-v2, 4 runs (5 atoms): 13 to 18 s each on 4 vCPUs (AMD EPYC, Intel Xeon).", "ωB97X-D3(BJ) relaxations and vibrations, and single points in four functionals, in PySCF, 2 runs (5 atoms): 4,558 to 6,673 s each on 16 vCPUs (Intel Xeon).", "ωB97X-D3(BJ) relaxations and vibrations, and single points in four functionals, in PySCF, 2 runs (5 atoms): 118 to 175 s each on 4 vCPUs (AMD EPYC).", "search for a reaction's path, with the learned potential OrbMol-v2, 2 runs (10 atoms): 185 to 510 s each on 16 vCPUs (AMD EPYC).", "ωB97X-D3(BJ) saddle search and vibrations, and single points in four functionals, in PySCF (10 atoms): 14,784 s on 16 vCPUs (Intel Xeon).", "ωB97X-D3(BJ) relaxation of a complex, its vibrations, and single points in four functionals, in PySCF, 2 runs (10 atoms): 5,088 to 6,840 s each on 16 vCPUs (AMD EPYC, Intel Xeon).", "CCSD(T) in a triple-zeta basis, and MP2 in that and a quadruple-zeta one, in PySCF, 2 runs (5 atoms): 3,244 to 6,309 s each on 32 vCPUs (AMD EPYC, Intel Xeon).", "CCSD(T) in a triple-zeta basis, and MP2 in that and a quadruple-zeta one, in PySCF, 2 runs (5 atoms): 105 to 122 s each on 8 vCPUs (AMD EPYC)."]}